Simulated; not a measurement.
{"formula": "Ba(PF6)2", "space_group": "P1", "property": "Bader charges", "method": {"name": "r²SCAN+rVV10, with Bader's analysis of the density", "program": "our DFT code", "known_error": "In our tests on over 100 crystals, our DFT code's and VASP's mean charges of an element differed by 0.01 e in the median, and by about 0.3 e at most, in perchlorates, where our DFT code's match a calculation with all the electrons."}, "notes": ["A Bader charge is not an oxidation state: in a salt it's usually smaller, and in an alloy it also counts how the atoms share the space.", "Our own script averages the atoms' charges, and gives any maximum of the density on a bond between two like atoms of a non-metal or metalloid to those atoms.", "The remaining notes are on the crystal's structure and ground state.", "The gap of a halide in r²SCAN+rVV10 is typically 25 to 35% too narrow, by our tests."], "caution": "The crystal's structure or ground state is in some doubt; see the notes after the results.", "structure": {"cell": {"a": 4.882, "b": 5.206, "c": 9.242, "alpha": 76, "beta": 74.51, "gamma": 62.12}, "sites": [["Ba", "1a", 0, 0, 0], ["P", "1a", 0.4974, 0.545, 0.2657], ["P", "1a", 0.8795, 0.6899, 0.7357], ["F", "1a", 0.0377, 0.5253, 0.8971], ["F", "1a", 0.0714, 0.8837, 0.7053], ["F", "1a", 0.1601, 0.4382, 0.6507], ["F", "1a", 0.1211, 0.73, 0.2947], ["F", "1a", 0.4594, 0.4692, 0.1036], ["F", "1a", 0.4799, 0.2525, 0.3504], ["F", "1a", 0.5154, 0.848, 0.1559], ["F", "1a", 0.539, 0.6333, 0.4045], ["F", "1a", 0.5938, 0.9377, 0.8456], ["F", "1a", 0.6796, 0.4954, 0.7939], ["F", "1a", 0.7134, 0.8556, 0.5973], ["F", "1a", 0.8758, 0.3745, 0.2088]], "relaxed_in": "r²SCAN+rVV10", "starting_structure": "a guess, made by putting other elements into another crystal's structure, and relaxing or resizing it with learned potentials"}, "values": {"mean_charges_e": {"Ba": 1.79, "P": 3.99, "F": -0.81}, "mean_basin_volumes_Å3": {"Ba": 22.9, "P": 2.2, "F": 13.6}}, "ground_state": {"method": "r²SCAN+rVV10", "program": "our DFT code", "energy_above_hull_meV_per_atom": 0, "magnetic_order": "none"}, "notes_on_the_results": {"notes": ["The basins leave out 4% of the cell, where the density is under 0.001 electrons per bohr³.", "The remaining notes are on the crystal's structure and ground state.", "Learned potentials relaxed some other structures of this formula and put them higher, and DFT didn't calculate them, so one may still be lower."]}, "run_times": {"this_property": ["Our DFT code, r²SCAN+rVV10 single point with Bader charges (15 atoms, 192 k-points): 24 s on 16 vCPUs (AMD EPYC)."]}}